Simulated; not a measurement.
{"formula": "NiGaAl4", "space_group": "I4_1/amd", "property": "orbital make-up of the electronic states", "method": {"name": "r²SCAN, with Löwdin's projections of the states", "program": "our DFT code", "known_error": "In our tests on 61 crystals, our DFT code and VASP agreed within 0.05 eV on a centre and 1 point on a share nine times in ten, but another choice of orbitals often changes a share by 10 to 60% of itself, and typically moves a centre by 0.1 eV, or by 0.3 for an early metal's d and 0.7 for a metal's p."}, "notes": ["Our DFT code projects the states on free atoms' orbitals, made orthogonal by Löwdin's method, and our own script averages over energy, so counts and shares are approximate.", "A shell's centre is the mean energy of the middle 80% of its filled states, over all its element's atoms, and its marks are the means around their 10% and 90% points. Its count includes its share of the bonds, so a formally empty shell has one too.", "Energies are from the Fermi level, and states are counted down to −12 eV, or −17 for Ga 4s, Ga 4p and Al 3p. A shell may have gaps between its marks, so its centre is a mean and needn't be a level. Weight in a distant band can pull a mark far out, and the centre too.", "Densities of states are of both spins, and are converged to about 5%, except beside narrow peaks and in dips. Those at the Fermi level are averaged over about 0.1 eV, so beside a steep edge they take in its tail.", "The rest of the states lies in shells that aren't named, such as most elements' outer s, or in no orbital, as between the atoms. Most metals' empty p shells aren't projected on, so their neighbours' counts and shares take in part of that weight."], "values": {"filled_shells": {"Ni 3d": {"electrons_per_atom": 8.9, "centre_eV": -2.7, "lower_mark_eV": -3.8, "upper_mark_eV": -1.7}, "Ga 4s": {"electrons_per_atom": 1.0, "centre_eV": -7.34, "lower_mark_eV": -10.4, "upper_mark_eV": -2.6}, "Ga 4p": {"electrons_per_atom": 2.6, "centre_eV": -3.71, "lower_mark_eV": -7.7, "upper_mark_eV": -0.8}, "Al 3p": {"electrons_per_atom": 2.0, "centre_eV": -3.88, "lower_mark_eV": -8.5, "upper_mark_eV": -0.9}}, "states_at_the_fermi_level_per_eV_per_atom": 0.23, "mean_states_per_eV_per_atom_in_ranges_from_the_fermi_level": {"−1.5 to 0 eV": 0.34, "−0.3 to 0 eV": 0.23, "0 to 0.3 eV": 0.22, "0 to 1.5 eV": 0.24}, "shares_at_the_fermi_level_percent": {"Al 3p": 54, "Ga 4p": 20, "Ni 3d": 7, "Ga 4s": 1, "the rest": 17}, "states_at_the_fermi_level_per_eV_per_atom_of_its_element": {"Ni 3d": 0.1, "Ga 4s": 0.02, "Ga 4p": 0.28, "Al 3p": 0.19}}, "structure": {"origin_choice": 2, "cell": {"a": 5.855, "c": 11.456}, "sites": [["Ni", "4a", 0, 0.75, 0.125], ["Ga", "4b", 0, 0.25, 0.375], ["Al", "16f", 0.2263, 0, 0]], "relaxed_in": "r²SCAN", "starting_structure": "a guess, made by putting other elements into another crystal's structure, and relaxing or resizing it with learned potentials"}, "ground_state": {"method": "r²SCAN", "program": "our DFT code", "energy_above_hull_meV_per_atom": 0, "magnetic_order": "none"}, "notes_on_the_results": {"notes": ["Within 1.5 eV of the Fermi level the density of states, per eV and atom and averaged over about 0.1 eV, is highest (0.50) at the lower end of that range. Within 1.5 eV of the Fermi level it is lowest (0.19) at +0.50 eV."]}, "run_times": {"this_property": ["Our DFT code, r²SCAN single point with density of states (12 atoms, 7×7×7 k-mesh, 13×13×13 k-mesh for the density of states): 14 s on 16 vCPUs (AMD EPYC)."]}}